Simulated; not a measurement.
{"material": "P-4m2 CdZnTe₂(100) [zincblende (110)] on R-3c LaAlO₃(10-14)", "family": "junctions of semiconductors and insulators", "design": {"substrate": "LaAlO3", "film": "CdZnTe2", "fit": 1}, "method": "One abrupt interface between two stoichiometric slabs in vacuum, at 0 K, with the film strained to the substrate. Indices are on the axes of each space group's standard setting. Each crystal was relaxed beforehand in r²SCAN+rVV10 in VASP. The learned potential PET-MAD ranked its faces and endings, and with D3 chose the arrangement, and but for magnetic metals and some other magnets set the film's thinning and inner displacements and each slab's far face, which DFT holds as they are. r²SCAN+rVV10 in our DFT code (PAW, 480 eV, dipole correction) relaxed up to 6 Å on each side of the interface, and the same atoms of each slab alone, for up to three pairs of endings. The values are those of the pair with the highest work of separation less the cost of its two cuts, which is the potential's less what the bare slabs gain in DFT. Band edges are those of the unstrained bulk crystals in HSE06, plus any spin–orbit shift from r²SCAN in VASP, lined up by the atoms' potentials in each slab's middle, and followed to the interface along any field there.", "check_against_measurements": {"summary": "The valence offsets were compared with published measurements on 103 pairs, whatever face was measured, and the conduction offsets on 40, many of them derived from measured gaps. They were 0.91 and 0.93 eV off (root mean square). Half of the valence offsets were within 0.38 eV, but 19 missed by over 1 eV, and the worst by 3.9 eV. Sorted afterwards, those with a face that is said to be made neutral by a partly filled plane, or with a warning of a field, did no better than predicting no change, and those with a gap of over 6 eV were about 1.2 eV off. The work and the dipole are unchecked. About a fifth of the library was added after this comparison: most of its magnets, ordered alloys and semimetals, every crystal of over 24 atoms, and those with Pr, Nd or a noble gas.", "properties": {"valence offset": {"bar": "missed, with a mean error in a change of 0.92 eV, against a bar of 0.35 and 1.76 for predicting no change", "least_change_taken_as_resolved": "0.95 eV"}, "conduction offset": {"bar": "missed, with a mean error in a change of 0.70 eV, against a bar of 0.35 and 1.42 for predicting no change", "least_change_taken_as_resolved": "0.95 eV"}}}, "warnings": ["Under this face, CdZnTe₂'s ordered cell has planes with unlike shares of Cd and Zn, where a random alloy's are alike. So its bare levels and the values belong to this ordering and ending, and needn't be the alloy's.", "CdZnTe₂ is a small ordered cell, which stands for a crystal whose mixed atoms are usually disordered. Its gap and band edges may differ from a random one's by a few tenths of an eV.", "Nothing tests how far the two crystals would react in time, or whether this interface could be grown. Other faces, endings or oxygen contents can give very different values."], "caution": "Some of these results are doubtful; see the notes after them.", "substrate": {"formula": "LaAlO3", "space_group": "R-3c", "lattice_lengths_A": [5.35, 5.35, 13.066], "face": "(10-14)", "cells_in_the_ending": 1, "outer_planes_before_relaxing": "O₂, La₂Al₂O₂ at 1.3 Å, O₄ at 2.6 Å (the cut goes through a plane of O₄, and leaves it partly filled, with O₂)", "on_the_relaxed_bare_face": "each element's outermost atom lies at a depth of 0.0 Å for O, 0.9 Å for La and 1.1 Å for Al", "hse06_gap_eV": 5.24, "r2scan_rvv10_gap_without_spin_orbit_coupling_eV": 4.34, "spin_orbit_coupling_included": true, "bare_ionisation_energy_eV": 7.54, "bare_electron_affinity_eV": 2.3}, "film": {"formula": "CdZnTe2", "space_group": "P-4m2", "lattice_lengths_A": [4.431, 4.431, 6.381], "face": "(100)", "cells_in_the_ending": 1, "outer_planes_before_relaxing": "ZnTe, CdTe at 2.2 Å", "on_the_relaxed_bare_face": "each element's outermost atom lies at a depth of 0.0 Å for Te, 0.8 Å for Zn and 2.4 Å for Cd", "note": "The lattice lengths are the unstrained crystal's, and the bare levels the strained film's.", "hse06_gap_eV": 1.53, "r2scan_rvv10_gap_without_spin_orbit_coupling_eV": 1.36, "spin_orbit_coupling_included": true, "bare_ionisation_energy_eV": 5.39, "bare_electron_affinity_eV": 3.86}, "fit": "3 cells of CdZnTe₂(100) on 2 of LaAlO₃(10-14), with [011] along [20-2-1], in 80.9 Å² and 200 atoms; the film is strained by −1.4% and −3.2% in the plane and +2.4% along its normal", "values": {"valence_offset_eV": 2.84, "conduction_offset_eV": -0.88, "work_of_separation_J_per_m2": 0.65, "shortest_distance_across_A": 1.97, "interface_dipole_eV": 0.69, "alignment": "straddling (type I), with the lower conduction edge in CdZnTe₂ and the higher valence edge in CdZnTe₂"}, "standard_errors": {"valence_offset_eV": 0.07, "conduction_offset_eV": 0.07, "interface_dipole_eV": 0.12, "shortest_distance_across_A": 0.14}, "definitions": {"valence_offset_eV": "The film's valence edge less the substrate's.", "conduction_offset_eV": "The film's conduction edge less the substrate's.", "work_of_separation_J_per_m2": "The energy to part the interface into two relaxed slabs, with the film still strained.", "shortest_distance_across_A": "The shortest distance between an atom of the substrate and one of the film.", "interface_dipole_eV": "How far joining raises the film's levels against the substrate's, from where a common vacuum level puts them.", "standard_errors": "Rough allowances for tied endings, a field in a slab, charge in r²SCAN's bands or a semimetal's gap on the k-mesh. They aren't statistical, and leave out the method's own error."}, "search": ["the learned potential PET-MAD, with D3's dispersion, relaxed 128 placings of 6 pairs of endings, and has a work of separation of 0.76 J/m² for this one", "LaAlO₃ ends, before relaxing and in one cell of its face, in O₂, La₂Al₂O₂ at 1.3 Å, O₄ at 2.6 Å (the cut goes through a plane of O₄, and leaves it partly filled, with O₂)", "CdZnTe₂ ends, before relaxing and in one cell of its face, in ZnTe, CdTe at 2.2 Å", "CdZnTe₂'s indices are on its ordered cell's axes, and its (100) is the (110) face of its parent zincblende"], "other_endings": ["in the same DFT with CdZnTe₂ ending in CdTe, ZnTe at 2.2 Å, which ranks 0.01 J/m² behind: valence offset +2.70 eV, conduction offset −1.02 eV, dipole +0.44 eV and work of separation 0.64 J/m², with a bare ionisation energy of 5.28 eV for CdZnTe₂ and Cd–O nearest across (its joined cell's furthest atom, of Cd, moved 0.67 Å)", "in the same DFT with LaAlO₃ ending in O₂, La₂Al₂O₂ at 1.4 Å, O₄ at 2.7 Å (the cut goes through a plane of O₄, and leaves it partly filled, with O₂), which ranks 0.10 J/m² behind: valence offset +2.87 eV, conduction offset −0.85 eV, dipole +0.60 eV and work of separation 0.66 J/m², with a bare ionisation energy of 7.66 eV for LaAlO₃ and Zn–O nearest across (its joined cell's furthest atom, of Zn, moved 0.76 Å)", "another pair of endings ties with the first, in this ranking or in the potential's alone, so its values could have come first"], "bonding": "shortest distance across 1.97 Å (Zn–O, the film's atom first); contacts within 1.17 times their covalent radii and 0.7 Å of both atoms' shortest: Zn–O 3.7 per nm² at 1.97–2.00 Å, Te–La 4.9 per nm² at 3.22–3.56 Å", "structure": {"cell_A": [[0.0, 7.558, 0.0], [-10.699, 0.0, 0.0], [0.0, 0.0, 53.76]], "symbols": "O O La La Al Al O O O O O O La La Al Al O O O O O O La La Al Al O O O O O O La La Al Al O O O O O O La La Al Al O O O O O O La La Al Al O O O O O O La La Al Al O O O O O O La La Al Al O O O O O O La La Al Al O O O O O O La La Al Al O O O O O O La La Al Al O O O O O O La La Al Al O O O O O O La La Al Al O O O O O O La La Al Al O O O O Cd Te Zn Te Cd Te Zn Te Cd Te Zn Te Cd Te Zn Te Cd Te Zn Te Cd Te Zn Te Cd Te Zn Te Cd Te Zn Te Cd Te Zn Te Cd Te Zn Te Cd Te Zn Te Cd Te Zn Te Cd Te Zn Te Cd Te Zn Te Cd Te Zn Te", "substrate_atoms": 140, "positions_from_the_learned_potential_A": [[-3.67, 3.75, 6.66], [-1.68, 7.53, 6.66], [-2.68, 1.84, 7.61], [-2.67, 5.62, 7.61], [-0.21, 7.52, 7.75], [-10.49, 3.74, 7.75], [-5.31, 1.84, 7.63], [-0.03, 5.63, 7.63], [-1.44, 3.7, 8.76], [-3.91, 7.48, 8.77], [-1.19, 0.0, 9.26], [-4.16, 3.78, 9.26], [-0.01, 5.63, 10.37], [-10.69, 1.85, 10.37], [-2.67, 3.74, 10.34], [-2.68, 7.52, 10.35], [-2.6, 5.63, 10.34], [-2.75, 1.85, 10.34], [-4.13, 7.45, 11.56], [-1.22, 3.67, 11.56], [-3.88, 3.82, 11.83], [-1.47, 0.04, 11.83], [-2.67, 1.86, 13.02], [-2.67, 5.64, 13.02], [-0.0, 7.53, 13.02], [-0.0, 3.75, 13.02], [-5.2, 1.86, 13.02], [-0.15, 5.64, 13.02], [-1.41, 3.65, 14.28], [-3.94, 7.43, 14.28], [-1.26, 0.08, 14.43], [-4.09, 3.86, 14.43], [-0.0, 5.65, 15.69], [-0.0, 1.87, 15.69], [-2.67, 3.76, 15.69], [-2.67, 7.54, 15.69], [-2.52, 5.65, 15.69], [-2.83, 1.87, 15.69], [-4.09, 7.43, 16.95], [-1.26, 3.65, 16.95], [-3.94, 3.87, 17.1], [-1.41, 0.09, 17.1], [-2.67, 1.88, 18.36], [-2.67, 5.65, 18.36], [-0.0, 7.54, 18.36], [-0.0, 3.76, 18.36], [-5.2, 1.88, 18.36], [-0.15, 5.65, 18.36], [-1.46, 3.68, 19.54], [-3.9, 7.47, 19.56], [-1.23, 0.07, 19.81], [-4.13, 3.84, 19.81], [-0.01, 5.66, 21.02], [-10.68, 1.87, 21.0], [-2.65, 3.78, 21.0], [-2.69, 7.54, 21.02], [-2.58, 5.66, 21.0], [-2.77, 1.88, 21.02], [-4.17, 7.5, 22.13], [-1.14, 3.7, 22.08], [-3.88, 3.87, 22.54], [-1.46, 0.02, 22.55], [-2.66, 1.93, 23.61], [-2.67, 5.66, 23.78], [-5.19, 0.04, 23.65], [-5.47, 3.8, 23.57], [-5.26, 1.94, 23.6], [-0.13, 5.64, 23.62], [-1.72, 3.68, 24.62], [-3.69, 0.13, 24.71], [-9.02, 3.75, 6.66], [-7.03, 7.53, 6.66], [-8.03, 1.84, 7.61], [-8.02, 5.62, 7.61], [-5.56, 7.52, 7.75], [-5.14, 3.74, 7.75], [-10.66, 1.84, 7.63], [-5.38, 5.63, 7.63], [-6.79, 3.7, 8.76], [-9.26, 7.48, 8.77], [-6.54, 0.0, 9.26], [-9.51, 3.78, 9.26], [-5.36, 5.63, 10.37], [-5.34, 1.85, 10.37], [-8.02, 3.74, 10.34], [-8.03, 7.52, 10.35], [-7.95, 5.63, 10.34], [-8.1, 1.85, 10.34], [-9.48, 7.45, 11.56], [-6.57, 3.67, 11.56], [-9.23, 3.82, 11.83], [-6.82, 0.04, 11.83], [-8.02, 1.86, 13.02], [-8.02, 5.64, 13.02], [-5.35, 7.53, 13.02], [-5.35, 3.75, 13.02], [-10.55, 1.86, 13.02], [-5.5, 5.64, 13.02], [-6.76, 3.65, 14.28], [-9.29, 7.43, 14.28], [-6.61, 0.08, 14.43], [-9.44, 3.86, 14.43], [-5.35, 5.65, 15.69], [-5.35, 1.87, 15.69], [-8.02, 3.76, 15.69], [-8.02, 7.54, 15.69], [-7.87, 5.65, 15.69], [-8.17, 1.87, 15.69], [-9.44, 7.43, 16.95], [-6.61, 3.65, 16.95], [-9.29, 3.87, 17.1], [-6.76, 0.09, 17.1], [-8.02, 1.88, 18.36], [-8.02, 5.65, 18.36], [-5.35, 7.54, 18.36], [-5.35, 3.76, 18.36], [-10.55, 1.88, 18.36], [-5.5, 5.65, 18.36], [-6.81, 3.68, 19.58], [-9.25, 7.48, 19.6], [-6.58, 0.07, 19.84], [-9.47, 3.83, 19.85], [-5.34, 5.67, 21.01], [-5.35, 1.9, 21.0], [-8.02, 3.78, 21.06], [-8.02, 7.54, 21.07], [-7.94, 5.67, 21.05], [-8.1, 1.88, 21.1], [-9.44, 7.47, 22.24], [-6.56, 3.77, 22.16], [-9.18, 3.82, 22.69], [-6.84, 0.03, 22.7], [-8.1, 1.89, 23.8], [-8.0, 5.68, 23.85], [-10.6, 7.51, 23.6], [-0.17, 3.75, 23.66], [-10.64, 1.84, 23.63], [-5.35, 5.69, 23.74], [-6.8, 3.77, 24.8], [-9.43, 7.38, 24.98], [-0.09, 1.82, 46.36], [-9.86, 6.91, 47.1], [-10.49, 6.01, 44.72], [-9.56, 3.54, 44.63], [-10.52, 2.2, 42.4], [-9.72, 7.09, 42.4], [-10.52, 5.97, 40.13], [-9.57, 3.52, 40.13], [-10.52, 2.2, 37.86], [-9.72, 7.09, 37.86], [-10.52, 5.97, 35.59], [-9.57, 3.52, 35.59], [-10.52, 2.2, 33.33], [-9.72, 7.09, 33.33], [-10.54, 5.99, 31.07], [-9.63, 3.54, 31.01], [-10.63, 2.38, 28.63], [-9.68, 7.31, 28.97], [-10.15, 6.45, 26.56], [-9.6, 3.77, 26.4], [-3.66, 4.34, 46.36], [-2.72, 1.87, 47.1], [-3.35, 0.97, 44.72], [-2.43, 6.06, 44.63], [-3.38, 4.72, 42.4], [-2.59, 2.05, 42.4], [-3.38, 0.93, 40.13], [-2.44, 6.04, 40.13], [-3.38, 4.72, 37.86], [-2.59, 2.05, 37.86], [-3.38, 0.93, 35.59], [-2.44, 6.04, 35.59], [-3.38, 4.72, 33.33], [-2.59, 2.05, 33.33], [-3.34, 0.96, 31.03], [-2.45, 6.06, 31.12], [-3.33, 4.58, 28.95], [-2.7, 1.93, 28.66], [-3.77, 0.33, 26.67], [-2.08, 5.98, 26.92], [-7.22, 6.86, 46.36], [-6.29, 4.39, 47.1], [-6.92, 3.49, 44.72], [-5.99, 1.02, 44.63], [-6.95, 7.23, 42.4], [-6.16, 4.57, 42.4], [-6.95, 3.45, 40.13], [-6.01, 1.0, 40.13], [-6.95, 7.23, 37.86], [-6.16, 4.57, 37.86], [-6.95, 3.45, 35.59], [-6.01, 1.0, 35.59], [-6.95, 7.23, 33.33], [-6.16, 4.57, 33.33], [-7.0, 3.42, 31.08], [-5.96, 1.0, 31.1], [-6.94, 7.09, 28.97], [-6.11, 4.45, 28.81], [-7.02, 3.23, 26.67], [-6.39, 0.6, 26.45]], "relaxed_positions_A": [[-3.67, 3.75, 6.66], [-1.68, 7.53, 6.66], [-2.68, 1.84, 7.61], [-2.67, 5.62, 7.61], [-0.21, 7.52, 7.75], [-10.49, 3.74, 7.75], [-5.31, 1.84, 7.63], [-0.03, 5.63, 7.63], [-1.44, 3.7, 8.76], [-3.91, 7.48, 8.77], [-1.19, 0.0, 9.26], [-4.16, 3.78, 9.26], [-0.01, 5.63, 10.37], [-10.69, 1.85, 10.37], [-2.67, 3.74, 10.34], [-2.68, 7.52, 10.35], [-2.6, 5.63, 10.34], [-2.75, 1.85, 10.34], [-4.13, 7.45, 11.56], [-1.22, 3.67, 11.56], [-3.88, 3.82, 11.83], [-1.47, 0.04, 11.83], [-2.67, 1.86, 13.02], [-2.67, 5.64, 13.02], [0.0, 7.53, 13.02], [0.0, 3.75, 13.02], [-5.2, 1.86, 13.02], [-0.15, 5.64, 13.02], [-1.41, 3.65, 14.28], [-3.94, 7.43, 14.28], [-1.26, 0.08, 14.43], [-4.09, 3.86, 14.43], [0.0, 5.65, 15.69], [0.0, 1.87, 15.69], [-2.67, 3.76, 15.69], [-2.67, 7.54, 15.69], [-2.52, 5.65, 15.69], [-2.83, 1.87, 15.69], [-4.09, 7.43, 16.95], [-1.26, 3.65, 16.95], [-3.94, 3.87, 17.1], [-1.41, 0.09, 17.1], [-2.67, 1.88, 18.36], [-2.67, 5.65, 18.36], [0.0, 7.54, 18.36], [0.0, 3.76, 18.36], [-5.2, 1.88, 18.36], [-0.15, 5.65, 18.36], [-1.47, 3.68, 19.54], [-3.89, 7.47, 19.56], [-1.22, 0.07, 19.82], [-4.13, 3.84, 19.82], [-0.01, 5.66, 21.04], [-10.68, 1.87, 21.02], [-2.65, 3.78, 21.01], [-2.69, 7.54, 21.02], [-2.58, 5.66, 21.01], [-2.77, 1.88, 21.03], [-4.18, 7.5, 22.13], [-1.14, 3.7, 22.1], [-3.88, 3.86, 22.56], [-1.47, 0.01, 22.57], [-2.66, 1.93, 23.65], [-2.67, 5.65, 23.79], [-5.2, 0.04, 23.65], [-5.48, 3.79, 23.58], [-5.28, 1.94, 23.6], [-0.11, 5.64, 23.63], [-1.72, 3.69, 24.63], [-3.7, 0.12, 24.72], [-9.02, 3.75, 6.66], [-7.03, 7.53, 6.66], [-8.03, 1.84, 7.61], [-8.02, 5.62, 7.61], [-5.56, 7.52, 7.75], [-5.14, 3.74, 7.75], [-10.66, 1.84, 7.63], [-5.38, 5.63, 7.63], [-6.79, 3.7, 8.76], [-9.26, 7.48, 8.77], [-6.54, 0.0, 9.26], [-9.51, 3.78, 9.26], [-5.36, 5.63, 10.37], [-5.34, 1.85, 10.37], [-8.02, 3.74, 10.34], [-8.03, 7.52, 10.35], [-7.95, 5.63, 10.34], [-8.1, 1.85, 10.34], [-9.48, 7.45, 11.56], [-6.57, 3.67, 11.56], [-9.23, 3.82, 11.83], [-6.82, 0.04, 11.83], [-8.02, 1.86, 13.02], [-8.02, 5.64, 13.02], [-5.35, 7.53, 13.02], [-5.35, 3.75, 13.02], [-10.55, 1.86, 13.02], [-5.5, 5.64, 13.02], [-6.76, 3.65, 14.28], [-9.29, 7.43, 14.28], [-6.61, 0.08, 14.43], [-9.44, 3.86, 14.43], [-5.35, 5.65, 15.69], [-5.35, 1.87, 15.69], [-8.02, 3.76, 15.69], [-8.02, 7.54, 15.69], [-7.87, 5.65, 15.69], [-8.17, 1.87, 15.69], [-9.44, 7.43, 16.95], [-6.61, 3.65, 16.95], [-9.29, 3.87, 17.1], [-6.76, 0.09, 17.1], [-8.02, 1.88, 18.36], [-8.02, 5.65, 18.36], [-5.35, 7.54, 18.36], [-5.35, 3.76, 18.36], [-10.55, 1.88, 18.36], [-5.5, 5.65, 18.36], [-6.82, 3.68, 19.57], [-9.24, 7.48, 19.59], [-6.57, 0.07, 19.85], [-9.48, 3.83, 19.85], [-5.35, 5.67, 21.03], [-5.35, 1.9, 21.02], [-8.02, 3.78, 21.06], [-8.02, 7.54, 21.07], [-7.94, 5.67, 21.06], [-8.1, 1.88, 21.1], [-9.45, 7.48, 22.23], [-6.56, 3.78, 22.16], [-9.19, 3.82, 22.68], [-6.85, 0.03, 22.7], [-8.1, 1.88, 23.84], [-8.01, 5.67, 23.85], [-10.6, 7.51, 23.61], [-0.17, 3.75, 23.68], [-10.65, 1.84, 23.65], [-5.35, 5.68, 23.73], [-6.8, 3.78, 24.81], [-9.39, 7.39, 24.97], [-0.09, 1.86, 46.41], [-9.85, 6.95, 47.14], [-10.49, 6.06, 44.77], [-9.56, 3.59, 44.68], [-10.51, 2.24, 42.44], [-9.72, 7.13, 42.44], [-10.52, 6.01, 40.17], [-9.57, 3.56, 40.17], [-10.51, 2.24, 37.91], [-9.72, 7.13, 37.91], [-10.52, 6.01, 35.64], [-9.57, 3.56, 35.64], [-10.51, 2.24, 33.37], [-9.72, 7.13, 33.37], [-10.54, 6.02, 31.12], [-9.62, 3.58, 31.04], [-10.63, 2.41, 28.68], [-9.67, 7.34, 29.0], [-10.11, 6.48, 26.58], [-9.59, 3.8, 26.44], [-3.65, 4.38, 46.41], [-2.72, 1.92, 47.14], [-3.35, 1.02, 44.77], [-2.43, 6.11, 44.68], [-3.38, 4.76, 42.44], [-2.59, 2.09, 42.44], [-3.38, 0.97, 40.17], [-2.44, 6.08, 40.17], [-3.38, 4.76, 37.91], [-2.59, 2.09, 37.91], [-3.38, 0.97, 35.64], [-2.44, 6.08, 35.64], [-3.38, 4.76, 33.37], [-2.59, 2.09, 33.37], [-3.31, 1.02, 31.05], [-2.44, 6.1, 31.16], [-3.29, 4.63, 28.99], [-2.69, 1.97, 28.67], [-3.79, 0.32, 26.7], [-2.06, 6.02, 26.93], [-7.22, 6.9, 46.41], [-6.29, 4.44, 47.14], [-6.92, 3.54, 44.77], [-5.99, 1.07, 44.68], [-6.95, 7.28, 42.44], [-6.16, 4.61, 42.44], [-6.95, 3.49, 40.17], [-6.01, 1.04, 40.17], [-6.95, 7.28, 37.91], [-6.16, 4.61, 37.91], [-6.95, 3.49, 35.64], [-6.01, 1.04, 35.64], [-6.95, 7.28, 33.37], [-6.16, 4.61, 33.37], [-6.98, 3.46, 31.11], [-5.94, 1.05, 31.15], [-6.94, 7.14, 29.04], [-6.09, 4.51, 28.84], [-7.0, 3.3, 26.71], [-6.38, 0.67, 26.53]], "largest_force_eV_per_A": 0.046}, "notes_on_the_results": {"warnings": ["LaAlO₃'s bare levels, and so the dipole, are those of its partly filled plane, and may be far from a real surface's. So may the line-up, where the crystals hardly bond."]}, "run_times": ["structure search with the learned potential PET-MAD and D3 (200 atoms): 1,151 s on 16 vCPUs (AMD EPYC).", "r²SCAN+rVV10 potentials and edges of a bulk crystal in our DFT code, 2 runs (4 to 10 atoms): 5 to 9 s each on 16 vCPUs (AMD EPYC, Intel Xeon).", "HSE06 band edges of a bulk crystal in our DFT code, 2 runs (4 to 10 atoms): 6 to 8 s each on 16 vCPUs (AMD EPYC).", "r²SCAN+rVV10 relaxation of a slab in our DFT code, 7 runs (60 to 200 atoms): 44 to 1,148 s each on 16 vCPUs (AMD EPYC, Intel Xeon).", "r²SCAN+rVV10 single point of a slab in our DFT code, 7 runs (60 to 200 atoms): 50 to 1,037 s each on 16 vCPUs (AMD EPYC, Intel Xeon)."]}